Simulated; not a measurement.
{"formula": "Fr3NbF7", "space_group": "Cm", "property": "orbital make-up of the electronic states", "method": {"name": "r²SCAN, with Löwdin's projections of the states", "program": "our DFT code", "known_error": "In our tests on 61 crystals, our DFT code and VASP agreed within 0.05 eV on a centre and 1 point on a share nine times in ten, but another choice of orbitals often changes a share by 10 to 60% of itself, and typically moves a centre by 0.1 eV, or by 0.3 for an early metal's d and 0.7 for a metal's p."}, "notes": ["Our DFT code projects the states on free atoms' orbitals, made orthogonal by Löwdin's method, and our own script averages over energy, so counts and shares are approximate.", "A shell's centre is the mean energy of the middle 80% of its filled states, over all its element's atoms, and its marks are the means around their 10% and 90% points. Its count includes its share of the bonds, so a formally empty shell has one too.", "What a shell has below the lowest energy that is counted, as in the 2s bands of N, O and F, is left out, so its count can be short.", "Energies are from the valence-band top, and states are counted down to −12 eV. A shell may have gaps between its marks, so its centre is a mean and needn't be a level. Weight in a distant band can pull a mark far out, and the centre too.", "The shares of the highest filled and the lowest empty state are means over any states that are degenerate with them. Those within 0.3 eV can differ, since a flatter band nearby can outweigh that state.", "The rest of the states lies in shells that aren't named, such as most elements' outer s, or in no orbital, as between the atoms. Most metals' empty p shells aren't projected on, so their neighbours' counts and shares take in part of that weight.", "The values leave out spin–orbit coupling.", "The remaining notes are on the crystal's structure and ground state.", "Nearly all the compounds of Fr from which the hull is built are copies of like elements' compounds, so a missing competing phase is likelier than usual.", "r²SCAN can choose the wrong magnetic order, or give one to a crystal that really has none."], "caution": "The crystal's structure or ground state is in some doubt; see the notes after the results.", "values": {"filled_shells": {"Nb 4d": {"electrons_per_atom": 2.5, "centre_eV": -5.5, "lower_mark_eV": -8.2, "upper_mark_eV": 0.0}, "F 2p": {"electrons_per_atom": 5.7, "centre_eV": -6.22, "lower_mark_eV": -8.0, "upper_mark_eV": -5.1}}, "shares_within_0.3_eV_of_the_valence_band_top_percent": {"Nb 4d": 75, "F 2p": 19, "the rest": 6}, "shares_within_0.3_eV_of_the_conduction_band_bottom_percent": {"Nb 4d": 77, "F 2p": 17, "the rest": 6}, "shares_of_the_highest_filled_state_percent": {"Nb 4d": 75, "F 2p": 20, "the rest": 5}, "shares_of_the_lowest_empty_state_percent": {"Nb 4d": 78, "F 2p": 17, "the rest": 5}, "other_spins_edge_below_the_valence_band_top_eV": 4.9, "other_spins_edge_above_the_conduction_band_bottom_eV": 0.44, "top_and_bottom_have_opposite_spins": false}, "structure": {"cell": {"a": 9.289, "b": 9.114, "c": 7.385, "beta": 123.77}, "sites": [["Fr", "2a", 0, 0, 0], ["Fr", "4b", 0.0036, 0.2606, 0.4933], ["Nb", "2a", 0.4591, 0, 0.9602], ["F", "2a", 0.1897, 0, 0.7621], ["F", "2a", 0.372, 0, 0.16], ["F", "2a", 0.6131, 0, 0.8432], ["F", "4b", 0.1317, 0.3522, 0.1811], ["F", "4b", 0.3884, 0.1978, 0.7967]], "relaxed_in": "r²SCAN", "starting_structure": "a guess, made by putting other elements into another crystal's structure, with its cell estimated from like compounds, by learned potentials and a fit to DFT's volumes"}, "ground_state": {"method": "r²SCAN", "program": "our DFT code", "energy_above_hull_meV_per_atom": 30, "magnetic_order": "ferromagnetic", "kind_of_order_is_decided_in_this_method": false}, "notes_on_the_results": {"notes": ["The remaining notes are on the crystal's structure and ground state.", "The magnetic order is undecided, since the lowest states are too close to rank with confidence.", "Without a U, the gap in r²SCAN of a compound with moments on an open d shell can be several times too narrow."]}, "run_times": {"this_property": ["Our DFT code, r²SCAN single point with density of states (11 atoms, 5×5×5 k-mesh, 900-point k-mesh for the density of states, spin-polarised): 3.2 min on 16 vCPUs (Intel Xeon)."]}}